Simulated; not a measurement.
{"material": "Fm-3m MgSe(100) on Fm-3m SrTe(100)", "family": "junctions of semiconductors and insulators", "design": {"substrate": "SrTe", "film": "MgSe", "fit": 1}, "method": "One abrupt interface between two stoichiometric slabs in vacuum, at 0 K, with the film strained to the substrate. Indices are on the axes of each space group's standard setting. Each crystal was relaxed beforehand in r²SCAN+rVV10 in VASP. The learned potential PET-MAD ranked its faces and endings, and with D3 chose the arrangement, and but for magnetic metals and some other magnets set the film's thinning and inner displacements and each slab's far face, which DFT holds as they are. r²SCAN+rVV10 in our DFT code (PAW, 480 eV, dipole correction) relaxed up to 6 Å on each side of the interface, and the same atoms of each slab alone, for up to three pairs of endings. The values are those of the pair with the highest work of separation less the cost of its two cuts, which is the potential's less what the bare slabs gain in DFT. Band edges are those of the unstrained bulk crystals in HSE06, plus any spin–orbit shift from r²SCAN in VASP, lined up by the atoms' potentials in each slab's middle, and followed to the interface along any field there.", "check_against_measurements": {"summary": "The valence offsets were compared with published measurements on 103 pairs, whatever face was measured, and the conduction offsets on 40, many of them derived from measured gaps. They were 0.91 and 0.93 eV off (root mean square). Half of the valence offsets were within 0.38 eV, but 19 missed by over 1 eV, and the worst by 3.9 eV. Sorted afterwards, those with a face that is said to be made neutral by a partly filled plane, or with a warning of a field, did no better than predicting no change, and those with a gap of over 6 eV were about 1.2 eV off. The work and the dipole are unchecked. About a fifth of the library was added after this comparison: most of its magnets, ordered alloys and semimetals, every crystal of over 24 atoms, and those with Pr, Nd or a noble gas.", "properties": {"valence offset": {"bar": "missed, with a mean error in a change of 0.92 eV, against a bar of 0.35 and 1.76 for predicting no change", "least_change_taken_as_resolved": "0.95 eV"}, "conduction offset": {"bar": "missed, with a mean error in a change of 0.70 eV, against a bar of 0.35 and 1.42 for predicting no change", "least_change_taken_as_resolved": "0.95 eV"}}}, "known_limit": "Our DFT code often warns that a k-mesh, which is shifted off Γ, lacks the crystal's symmetry. For 107 bulk crystals with that warning, the HSE06 gaps were within 0.1 eV of VASP's. Its effect on the slabs is untested.", "warnings": ["Nothing tests how far the two crystals would react in time, or whether this interface could be grown. Other faces, endings or oxygen contents can give very different values."], "substrate": {"formula": "SrTe", "space_group": "Fm-3m", "lattice_lengths_A": [6.679, 6.679, 6.679], "face": "(100)", "cells_in_the_ending": 1, "outer_planes_before_relaxing": "SrTe, SrTe at 3.3 Å", "on_the_relaxed_bare_face": "each element's outermost atom lies at a depth of 0.0 Å for Te and 0.1 Å for Sr", "hse06_gap_eV": 2.2, "r2scan_rvv10_gap_without_spin_orbit_coupling_eV": 2.1, "spin_orbit_coupling_included": true, "bare_ionisation_energy_eV": 4.62, "bare_electron_affinity_eV": 2.42}, "film": {"formula": "MgSe", "space_group": "Fm-3m", "lattice_lengths_A": [5.451, 5.451, 5.451], "face": "(100)", "cells_in_the_ending": 1, "outer_planes_before_relaxing": "MgSe, MgSe at 2.7 Å", "on_the_relaxed_bare_face": "each element's outermost atom lies at a depth of 0.0 Å for Se and 0.3 Å for Mg", "note": "The lattice lengths are the unstrained crystal's, and the bare levels the strained film's.", "hse06_gap_eV": 2.54, "r2scan_rvv10_gap_without_spin_orbit_coupling_eV": 2.47, "spin_orbit_coupling_included": true, "bare_ionisation_energy_eV": 5.54, "bare_electron_affinity_eV": 3.0}, "fit": "8 cells of MgSe(100) on 5 of SrTe(100), with [010] along [01-3], in 111.5 Å² and 172 atoms; the film is strained by −3.1% and −3.1% in the plane and +2.1% along its normal", "values": {"valence_offset_eV": -0.63, "conduction_offset_eV": -0.29, "work_of_separation_J_per_m2": 0.36, "shortest_distance_across_A": 2.99, "interface_dipole_eV": 0.29, "alignment": "staggered (type II), with the lower conduction edge in MgSe and the higher valence edge in SrTe"}, "standard_errors": {}, "definitions": {"valence_offset_eV": "The film's valence edge less the substrate's.", "conduction_offset_eV": "The film's conduction edge less the substrate's.", "work_of_separation_J_per_m2": "The energy to part the interface into two relaxed slabs, with the film still strained.", "shortest_distance_across_A": "The shortest distance between an atom of the substrate and one of the film.", "interface_dipole_eV": "How far joining raises the film's levels against the substrate's, from where a common vacuum level puts them."}, "search": ["the learned potential PET-MAD, with D3's dispersion, relaxed 32 placings, and has a work of separation of 0.40 J/m² for this one", "SrTe ends, before relaxing and in one cell of its face, in SrTe, SrTe at 3.3 Å", "MgSe ends, before relaxing and in one cell of its face, in MgSe, MgSe at 2.7 Å"], "other_endings": [], "bonding": "shortest distance across 2.99 Å (Mg–Te, the film's atom first); contacts within 1.17 times their covalent radii and 0.7 Å of both atoms' shortest: Mg–Te 1.8 per nm² at 2.99–3.00 Å, Se–Sr 1.8 per nm² at 3.27–3.32 Å", "structure": {"cell_A": [[4.723, 9.446, 0.0], [-9.446, 4.723, 0.0], [0.0, 0.0, 50.4]], "symbols": "Sr Te Sr Te Sr Te Sr Te Sr Te Sr Te Sr Te Sr Te Sr Te Sr Te Sr Te Sr Te Sr Te Sr Te Sr Te Sr Te Sr Te Sr Te Sr Te Sr Te Sr Te Sr Te Sr Te Sr Te Sr Te Sr Te Sr Te Sr Te Sr Te Sr Te Mg Se Mg Se Mg Se Mg Se Mg Se Mg Se Mg Se Mg Se Mg Se Mg Se Mg Se Mg Se Mg Se Mg Se Mg Se Mg Se Mg Se Mg Se Mg Se Mg Se Mg Se Mg Se Mg Se Mg Se Mg Se Mg Se Mg Se Mg Se Mg Se Mg Se Mg Se Mg Se Mg Se Mg Se Mg Se Mg Se Mg Se Mg Se Mg Se Mg Se Mg Se Mg Se Mg Se Mg Se Mg Se Mg Se Mg Se Mg Se Mg Se Mg Se Mg Se Mg Se Mg Se Mg Se Mg Se Mg Se", "substrate_atoms": 60, "positions_from_the_learned_potential_A": [[-2.36, 7.09, 6.88], [-4.72, 4.73, 6.76], [-4.72, 4.73, 10.1], [-2.36, 7.09, 10.14], [-2.36, 7.08, 13.45], [-4.72, 4.72, 13.45], [-4.72, 4.72, 16.79], [-2.36, 7.08, 16.79], [-2.36, 7.05, 20.12], [-4.73, 4.71, 20.1], [-4.8, 4.68, 23.46], [-2.36, 7.01, 23.36], [-2.36, 11.81, 6.88], [-4.72, 9.45, 6.76], [-4.72, 9.45, 10.1], [-2.36, 11.81, 10.14], [-2.36, 11.81, 13.45], [-4.72, 9.45, 13.45], [-4.72, 9.45, 16.79], [-2.36, 11.81, 16.79], [-2.35, 11.8, 20.11], [-4.72, 9.44, 20.1], [-4.65, 9.46, 23.43], [-2.36, 11.8, 23.34], [-7.08, 7.09, 6.88], [-9.44, 4.73, 6.76], [-9.44, 4.73, 10.1], [-7.08, 7.09, 10.14], [-7.08, 7.08, 13.45], [-9.45, 4.72, 13.45], [0.0, 0.0, 16.79], [-7.08, 7.08, 16.79], [-7.09, 7.09, 20.13], [-0.01, 0.01, 20.07], [-9.41, 4.77, 23.38], [-7.1, 7.14, 23.37], [2.37, 7.09, 6.88], [0.0, 4.73, 6.76], [0.01, 4.73, 10.1], [2.36, 7.09, 10.14], [2.36, 7.08, 13.45], [0.0, 4.72, 13.45], [0.0, 4.72, 16.79], [2.36, 7.08, 16.79], [2.38, 7.07, 20.16], [-0.0, 4.71, 20.14], [-0.01, 4.7, 23.56], [2.47, 7.11, 23.48], [-2.36, 2.36, 6.88], [0.0, 9.45, 6.76], [0.01, 9.45, 10.1], [-2.36, 2.37, 10.14], [-2.36, 2.36, 13.45], [0.0, 9.45, 13.45], [0.0, 9.45, 16.79], [-2.36, 2.36, 16.79], [-2.37, 2.35, 20.16], [0.01, 9.42, 20.08], [-0.01, 9.36, 23.41], [-2.45, 2.29, 23.47], [-5.21, 8.78, 43.4], [-6.39, 6.41, 43.64], [-6.37, 6.42, 40.87], [-5.19, 8.78, 40.74], [-5.19, 8.78, 38.0], [-6.38, 6.42, 38.0], [-6.38, 6.42, 35.22], [-5.19, 8.78, 35.22], [-5.19, 8.78, 32.44], [-6.38, 6.42, 32.44], [-6.37, 6.38, 29.66], [-5.23, 8.79, 29.79], [0.77, 2.78, 27.02], [-6.3, 6.36, 26.94], [-7.57, 4.05, 43.4], [-4.03, 11.14, 43.64], [-4.01, 11.14, 40.87], [-7.55, 4.06, 40.74], [-7.56, 4.06, 38.0], [-4.01, 11.14, 38.0], [-4.01, 11.14, 35.22], [-7.56, 4.06, 35.22], [-7.56, 4.06, 32.44], [-4.01, 11.14, 32.44], [-4.07, 11.15, 29.62], [-7.57, 4.02, 29.66], [2.97, 7.54, 26.51], [-4.08, 11.05, 26.75], [-4.03, 5.24, 43.4], [-5.21, 2.87, 43.64], [-5.19, 2.88, 40.87], [-4.01, 5.24, 40.74], [-4.01, 5.24, 38.0], [-5.19, 2.88, 38.0], [-5.19, 2.88, 35.22], [-4.01, 5.24, 35.22], [-4.01, 5.24, 32.44], [-5.19, 2.88, 32.44], [-5.15, 2.88, 29.62], [-3.98, 5.22, 29.78], [-7.55, 3.98, 27.01], [-5.15, 2.96, 26.74], [-0.49, 6.42, 43.4], [-1.67, 4.05, 43.64], [-1.65, 4.06, 40.87], [-0.47, 6.42, 40.74], [-0.47, 6.42, 38.0], [-1.65, 4.06, 38.0], [-1.65, 4.06, 35.22], [-0.47, 6.42, 35.22], [-0.47, 6.42, 32.44], [-1.65, 4.06, 32.44], [-1.62, 4.04, 29.63], [-0.46, 6.45, 29.7], [-3.93, 5.27, 27.22], [-1.57, 4.15, 26.74], [-1.67, 9.96, 43.4], [-2.85, 7.59, 43.64], [-2.83, 7.6, 40.87], [-1.65, 9.96, 40.74], [-1.65, 9.96, 38.0], [-2.83, 7.6, 38.0], [-2.83, 7.6, 35.22], [-1.65, 9.96, 35.22], [-1.65, 9.96, 32.44], [-2.83, 7.6, 32.44], [-2.84, 7.64, 29.68], [-1.64, 10.0, 29.69], [-5.27, 8.74, 27.23], [-2.89, 7.65, 27.0], [-2.85, 1.69, 43.4], [0.69, 8.78, 43.64], [0.71, 8.78, 40.87], [-2.83, 1.7, 40.74], [-2.83, 1.7, 38.0], [0.71, 8.78, 38.0], [0.71, 8.78, 35.22], [-2.83, 1.7, 35.22], [-2.83, 1.7, 32.44], [0.71, 8.78, 32.44], [0.74, 8.83, 29.68], [-2.8, 1.7, 29.49], [-1.69, 10.03, 27.07], [0.61, 8.85, 26.56], [0.69, 2.87, 43.4], [-0.49, 0.51, 43.64], [-0.47, 0.52, 40.87], [0.71, 2.88, 40.74], [0.71, 2.88, 38.0], [-0.47, 0.52, 38.0], [-0.47, 0.52, 35.22], [0.71, 2.88, 35.22], [0.71, 2.88, 32.44], [-0.47, 0.52, 32.44], [-0.5, 0.48, 29.69], [0.7, 2.84, 29.66], [-2.77, 1.78, 26.51], [-0.4, 0.45, 26.53], [3.06, 7.6, 43.4], [1.88, 5.23, 43.64], [1.89, 5.24, 40.87], [3.07, 7.6, 40.74], [3.07, 7.6, 38.0], [1.89, 5.24, 38.0], [1.89, 5.24, 35.22], [3.07, 7.6, 35.22], [3.07, 7.6, 32.44], [1.89, 5.24, 32.44], [1.87, 5.26, 29.62], [3.04, 7.61, 29.51], [-0.51, 6.52, 27.08], [1.82, 5.16, 26.78]], "relaxed_positions_A": [[-2.36, 7.09, 6.88], [-4.72, 4.73, 6.76], [-4.72, 4.73, 10.1], [-2.36, 7.09, 10.14], [-2.36, 7.08, 13.45], [-4.72, 4.72, 13.45], [-4.72, 4.72, 16.79], [-2.36, 7.08, 16.79], [-2.36, 7.07, 20.1], [-4.73, 4.72, 20.11], [-4.8, 4.71, 23.41], [-2.36, 7.01, 23.39], [-2.36, 11.81, 6.88], [-4.72, 9.45, 6.76], [-4.72, 9.45, 10.1], [-2.36, 11.81, 10.14], [-2.36, 11.81, 13.45], [-4.72, 9.45, 13.45], [-4.72, 9.45, 16.79], [-2.36, 11.81, 16.79], [-2.36, 11.81, 20.1], [-4.71, 9.45, 20.11], [-4.64, 9.46, 23.4], [-2.35, 11.81, 23.39], [-7.08, 7.09, 6.88], [-9.44, 4.73, 6.76], [-9.44, 4.73, 10.1], [-7.08, 7.09, 10.14], [-7.08, 7.08, 13.45], [-9.45, 4.72, 13.45], [0.0, 0.0, 16.79], [-7.08, 7.08, 16.79], [-7.09, 7.1, 20.11], [-0.0, 0.01, 20.09], [-9.4, 4.79, 23.39], [-7.1, 7.16, 23.4], [2.37, 7.09, 6.88], [0.0, 4.73, 6.76], [0.01, 4.73, 10.1], [2.36, 7.09, 10.14], [2.36, 7.08, 13.45], [0.0, 4.72, 13.45], [0.0, 4.72, 16.79], [2.36, 7.08, 16.79], [2.38, 7.08, 20.13], [0.0, 4.72, 20.16], [-0.01, 4.71, 23.51], [2.47, 7.12, 23.5], [-2.36, 2.36, 6.88], [0.0, 9.45, 6.76], [0.01, 9.45, 10.1], [-2.36, 2.37, 10.14], [-2.36, 2.36, 13.45], [0.0, 9.45, 13.45], [0.0, 9.45, 16.79], [-2.36, 2.36, 16.79], [-2.37, 2.35, 20.13], [0.01, 9.43, 20.11], [-0.02, 9.36, 23.41], [-2.45, 2.29, 23.5], [-5.21, 8.78, 43.46], [-6.39, 6.42, 43.7], [-6.38, 6.42, 40.92], [-5.2, 8.78, 40.8], [-5.2, 8.78, 38.06], [-6.38, 6.42, 38.06], [-6.38, 6.42, 35.28], [-5.2, 8.78, 35.28], [-5.2, 8.78, 32.5], [-6.38, 6.42, 32.5], [-6.38, 6.38, 29.7], [-5.23, 8.79, 29.84], [0.76, 2.79, 27.05], [-6.32, 6.37, 27.0], [-7.57, 4.06, 43.46], [-4.03, 11.14, 43.7], [-4.02, 11.14, 40.92], [-7.56, 4.06, 40.8], [-7.56, 4.06, 38.06], [-4.02, 11.15, 38.06], [-4.02, 11.15, 35.28], [-7.56, 4.06, 35.28], [-7.56, 4.06, 32.5], [-4.02, 11.15, 32.5], [-4.08, 11.15, 29.64], [-7.58, 4.03, 29.71], [2.97, 7.53, 26.43], [-4.09, 11.07, 26.83], [-4.03, 5.24, 43.46], [-5.21, 2.87, 43.7], [-5.2, 2.88, 40.92], [-4.02, 5.24, 40.8], [-4.02, 5.24, 38.06], [-5.2, 2.88, 38.06], [-5.2, 2.88, 35.28], [-4.02, 5.24, 35.28], [-4.02, 5.24, 32.5], [-5.2, 2.88, 32.5], [-5.15, 2.88, 29.64], [-3.98, 5.23, 29.83], [-7.55, 3.99, 27.05], [-5.15, 2.95, 26.83], [-0.49, 6.42, 43.46], [-1.67, 4.05, 43.7], [-1.65, 4.06, 40.92], [-0.47, 6.42, 40.8], [-0.48, 6.42, 38.06], [-1.66, 4.06, 38.06], [-1.66, 4.06, 35.28], [-0.48, 6.42, 35.28], [-0.48, 6.42, 32.5], [-1.66, 4.06, 32.5], [-1.63, 4.04, 29.65], [-0.47, 6.45, 29.75], [-3.94, 5.27, 27.26], [-1.58, 4.14, 26.81], [-1.67, 9.96, 43.46], [-2.85, 7.6, 43.7], [-2.83, 7.6, 40.92], [-1.65, 9.96, 40.8], [-1.66, 9.97, 38.06], [-2.84, 7.6, 38.06], [-2.84, 7.6, 35.28], [-1.66, 9.97, 35.28], [-1.66, 9.97, 32.5], [-2.84, 7.6, 32.5], [-2.84, 7.64, 29.72], [-1.65, 10.0, 29.74], [-5.26, 8.75, 27.27], [-2.88, 7.65, 27.05], [-2.85, 1.69, 43.46], [0.69, 8.78, 43.7], [0.71, 8.78, 40.92], [-2.83, 1.7, 40.8], [-2.84, 1.7, 38.06], [0.7, 8.78, 38.06], [0.7, 8.78, 35.28], [-2.84, 1.7, 35.28], [-2.84, 1.7, 32.5], [0.7, 8.78, 32.5], [0.73, 8.83, 29.66], [-2.81, 1.7, 29.61], [-1.7, 10.03, 27.1], [0.62, 8.86, 26.63], [0.69, 2.87, 43.46], [-0.49, 0.51, 43.7], [-0.47, 0.52, 40.92], [0.71, 2.88, 40.8], [0.7, 2.88, 38.06], [-0.48, 0.52, 38.06], [-0.48, 0.52, 35.28], [0.7, 2.88, 35.28], [0.7, 2.88, 32.5], [-0.48, 0.52, 32.5], [-0.51, 0.48, 29.67], [0.7, 2.85, 29.71], [-2.77, 1.79, 26.43], [-0.42, 0.46, 26.6], [3.05, 7.6, 43.46], [1.87, 5.23, 43.7], [1.89, 5.24, 40.92], [3.07, 7.6, 40.8], [3.07, 7.6, 38.06], [1.89, 5.24, 38.06], [1.89, 5.24, 35.28], [3.07, 7.6, 35.28], [3.07, 7.6, 32.5], [1.89, 5.24, 32.5], [1.86, 5.26, 29.65], [3.04, 7.61, 29.63], [-0.51, 6.51, 27.12], [1.83, 5.18, 26.85]], "largest_force_eV_per_A": 0.014}, "run_times": ["structure search with the learned potential PET-MAD and D3 (172 atoms): 173 s on 16 vCPUs (AMD EPYC).", "r²SCAN+rVV10 potentials and edges of a bulk crystal in our DFT code, 2 runs (2 atoms): 5 to 7 s each on 16 vCPUs (AMD EPYC).", "HSE06 band edges of a bulk crystal in our DFT code, 2 runs (2 atoms): 6 to 7 s each on 16 vCPUs (AMD EPYC).", "r²SCAN+rVV10 relaxation of a slab in our DFT code, 3 runs (60 to 172 atoms): 61 to 661 s each on 16 vCPUs (AMD EPYC, Intel Xeon).", "r²SCAN+rVV10 single point of a slab in our DFT code, 3 runs (60 to 172 atoms): 18 to 295 s each on 16 vCPUs (AMD EPYC, Intel Xeon)."]}